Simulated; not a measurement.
{"material": "F-43m BAs(110) on F-43m AlP(110)", "family": "junctions of semiconductors and insulators", "design": {"substrate": "AlP", "film": "BAs", "fit": 1}, "method": "One abrupt interface between two stoichiometric slabs in vacuum, at 0 K, with the film strained to the substrate. Indices are on the axes of each space group's standard setting. Each crystal was relaxed beforehand in r²SCAN+rVV10 in VASP. The learned potential PET-MAD ranked its faces and endings, and with D3 chose the arrangement, and but for magnetic metals and some other magnets set the film's thinning and inner displacements and each slab's far face, which DFT holds as they are. r²SCAN+rVV10 in our DFT code (PAW, 480 eV, dipole correction) relaxed up to 6 Å on each side of the interface, and the same atoms of each slab alone, for up to three pairs of endings. The values are those of the pair with the highest work of separation less the cost of its two cuts, which is the potential's less what the bare slabs gain in DFT. Band edges are those of the unstrained bulk crystals in HSE06, plus any spin–orbit shift from r²SCAN in VASP, lined up by the atoms' potentials in each slab's middle, and followed to the interface along any field there.", "check_against_measurements": {"summary": "The valence offsets were compared with published measurements on 103 pairs, whatever face was measured, and the conduction offsets on 40, many of them derived from measured gaps. They were 0.91 and 0.93 eV off (root mean square). Half of the valence offsets were within 0.38 eV, but 19 missed by over 1 eV, and the worst by 3.9 eV. Sorted afterwards, those with a face that is said to be made neutral by a partly filled plane, or with a warning of a field, did no better than predicting no change, and those with a gap of over 6 eV were about 1.2 eV off. The work and the dipole are unchecked. About a fifth of the library was added after this comparison: most of its magnets, ordered alloys and semimetals, every crystal of over 24 atoms, and those with Pr, Nd or a noble gas.", "properties": {"valence offset": {"bar": "missed, with a mean error in a change of 0.92 eV, against a bar of 0.35 and 1.76 for predicting no change", "least_change_taken_as_resolved": "0.95 eV"}, "conduction offset": {"bar": "missed, with a mean error in a change of 0.70 eV, against a bar of 0.35 and 1.42 for predicting no change", "least_change_taken_as_resolved": "0.95 eV"}}}, "known_limit": "Our DFT code often warns that a k-mesh, which is shifted off Γ, lacks the crystal's symmetry. For 107 bulk crystals with that warning, the HSE06 gaps were within 0.1 eV of VASP's. Its effect on the slabs is untested.", "warnings": ["Nothing tests how far the two crystals would react in time, or whether this interface could be grown. Other faces, endings or oxygen contents can give very different values."], "substrate": {"formula": "AlP", "space_group": "F-43m", "lattice_lengths_A": [5.464, 5.464, 5.464], "face": "(110)", "cells_in_the_ending": 1, "outer_planes_before_relaxing": "AlP, AlP at 1.9 Å", "on_the_relaxed_bare_face": "each element's outermost atom lies at a depth of 0.0 Å for P and 0.6 Å for Al", "hse06_gap_eV": 2.27, "r2scan_rvv10_gap_without_spin_orbit_coupling_eV": 1.86, "spin_orbit_coupling_included": false, "bare_ionisation_energy_eV": 6.28, "bare_electron_affinity_eV": 4.02}, "film": {"formula": "BAs", "space_group": "F-43m", "lattice_lengths_A": [4.78, 4.78, 4.78], "face": "(110)", "cells_in_the_ending": 1, "outer_planes_before_relaxing": "BAs, BAs at 1.7 Å", "on_the_relaxed_bare_face": "each element's outermost atom lies at a depth of 0.0 Å for As and 0.5 Å for B", "note": "The lattice lengths are the unstrained crystal's, and the bare levels the strained film's.", "hse06_gap_eV": 1.75, "r2scan_rvv10_gap_without_spin_orbit_coupling_eV": 1.34, "spin_orbit_coupling_included": true, "bare_ionisation_energy_eV": 5.38, "bare_electron_affinity_eV": 3.63}, "fit": "4 cells of BAs(110) on 3 of AlP(110), with [1-10] along [1-1-2], in 63.3 Å² and 172 atoms; the film is strained by −1.0% and −1.0% in the plane and +0.4% along its normal", "values": {"valence_offset_eV": 1.11, "conduction_offset_eV": 0.6, "work_of_separation_J_per_m2": 1.29, "shortest_distance_across_A": 2.02, "interface_dipole_eV": 0.21, "alignment": "staggered (type II), with the lower conduction edge in AlP and the higher valence edge in BAs"}, "standard_errors": {}, "definitions": {"valence_offset_eV": "The film's valence edge less the substrate's.", "conduction_offset_eV": "The film's conduction edge less the substrate's.", "work_of_separation_J_per_m2": "The energy to part the interface into two relaxed slabs, with the film still strained.", "shortest_distance_across_A": "The shortest distance between an atom of the substrate and one of the film.", "interface_dipole_eV": "How far joining raises the film's levels against the substrate's, from where a common vacuum level puts them."}, "search": ["the learned potential PET-MAD, with D3's dispersion, relaxed 32 placings, and has a work of separation of 1.35 J/m² for this one", "AlP ends, before relaxing and in one cell of its face, in AlP, AlP at 1.9 Å", "BAs ends, before relaxing and in one cell of its face, in BAs, BAs at 1.7 Å"], "other_endings": [], "bonding": "shortest distance across 2.02 Å (B–P, the film's atom first); contacts within 1.17 times their covalent radii and 0.7 Å of both atoms' shortest: B–P 3.2 per nm² at 2.02–2.04 Å, B–Al 1.6 per nm² at 2.16 Å, As–P 1.6 per nm² at 2.32 Å, As–Al 4.7 per nm² at 2.45–2.71 Å", "structure": {"cell_A": [[3.863, 5.464, 0.0], [-7.727, 5.464, 0.0], [0.0, 0.0, 56.0]], "symbols": "Al P Al P Al P Al P Al P Al P Al P Al P Al P Al P Al P Al P Al P Al P Al P Al P Al P Al P Al P Al P Al P Al P Al P Al P Al P Al P Al P Al P Al P Al P B As B As B As B As B As B As B As B As B As B As B As B As B As B As B As B As B As B As B As B As B As B As B As B As B As B As B As B As B As B As B As B As B As B As B As B As B As B As B As B As B As B As B As B As B As B As B As B As B As B As B As B As B As B As B As B As", "substrate_atoms": 60, "positions_from_the_learned_potential_A": [[-1.94, 7.79, 7.78], [-3.87, 6.69, 7.18], [-3.86, 5.47, 9.2], [-1.93, 9.56, 9.29], [-1.93, 8.18, 11.23], [-3.86, 6.81, 11.19], [-3.86, 5.46, 13.14], [-5.8, 4.1, 13.14], [-1.93, 8.2, 15.07], [-3.86, 6.83, 15.07], [-3.86, 5.46, 17.0], [-5.8, 4.1, 17.0], [-1.93, 8.2, 18.93], [-3.86, 6.83, 18.93], [-3.84, 5.51, 20.9], [-5.77, 4.14, 20.86], [-1.86, 8.29, 22.81], [-3.86, 7.02, 22.76], [-3.78, 5.77, 24.72], [-5.49, 4.11, 24.79], [-5.8, 7.79, 7.78], [-0.0, 1.22, 7.18], [-0.0, 0.0, 9.2], [1.93, 4.1, 9.29], [-5.79, 8.18, 11.23], [0.0, 1.34, 11.19], [0.0, 0.0, 13.14], [1.93, 4.1, 13.14], [1.93, 2.73, 15.07], [0.0, 1.37, 15.07], [0.0, 0.0, 17.0], [1.93, 4.1, 17.0], [1.93, 2.73, 18.93], [-0.0, 1.37, 18.93], [-3.87, 10.9, 20.85], [1.91, 4.08, 20.87], [1.82, 2.72, 22.82], [0.02, 1.2, 22.86], [-3.81, 10.67, 24.8], [1.64, 4.17, 24.68], [-1.94, 2.33, 7.78], [-0.0, 6.69, 7.18], [-0.0, 5.47, 9.2], [-1.93, 4.1, 9.29], [-1.93, 2.72, 11.23], [0.0, 6.81, 11.19], [-0.0, 5.46, 13.14], [-1.93, 4.1, 13.14], [-1.93, 2.73, 15.07], [0.0, 6.83, 15.07], [-0.0, 5.46, 17.0], [-1.93, 4.1, 17.0], [-1.93, 2.73, 18.93], [0.0, 6.83, 18.93], [-0.02, 5.41, 20.79], [-1.94, 4.07, 20.89], [-1.9, 2.56, 22.74], [-0.04, 6.84, 22.62], [-0.17, 5.54, 24.52], [-2.02, 4.12, 24.45], [-3.35, 8.62, 48.28], [-3.5, 6.68, 48.82], [1.25, 3.32, 46.97], [-4.55, 9.48, 46.95], [-3.58, 8.78, 45.24], [-3.57, 6.73, 45.26], [-2.62, 6.05, 43.57], [-4.54, 9.46, 43.56], [-3.58, 8.78, 41.87], [-3.58, 6.73, 41.87], [-2.62, 6.05, 40.17], [-4.54, 9.46, 40.17], [-3.58, 8.78, 38.47], [-3.58, 6.73, 38.47], [1.25, 3.32, 36.78], [-4.54, 9.46, 36.78], [-3.58, 8.78, 35.08], [-3.58, 6.73, 35.08], [-2.62, 6.05, 33.38], [-4.54, 9.46, 33.38], [-3.58, 8.78, 31.68], [-3.58, 6.73, 31.68], [-2.6, 6.03, 30.02], [-4.56, 9.47, 30.04], [-3.49, 8.72, 28.49], [-3.59, 6.71, 28.36], [-2.77, 6.07, 26.62], [-4.38, 9.41, 26.87], [0.51, 5.89, 48.28], [0.36, 3.95, 48.82], [-2.61, 6.05, 46.97], [-0.69, 6.74, 46.95], [0.29, 6.05, 45.24], [0.29, 4.0, 45.26], [1.25, 3.32, 43.57], [-0.68, 6.73, 43.56], [0.28, 6.05, 41.87], [0.29, 4.0, 41.87], [1.25, 3.32, 40.17], [-0.68, 6.73, 40.17], [0.28, 6.05, 38.47], [0.29, 4.0, 38.47], [-2.62, 6.05, 36.78], [-0.68, 6.73, 36.78], [0.28, 6.05, 35.08], [0.29, 4.0, 35.08], [1.25, 3.32, 33.38], [-0.68, 6.73, 33.38], [0.28, 6.05, 31.68], [0.29, 4.0, 31.68], [1.23, 3.33, 29.95], [-0.67, 6.73, 29.99], [0.22, 6.08, 28.24], [0.3, 4.03, 28.17], [1.44, 3.38, 26.53], [-0.82, 6.73, 26.55], [-5.28, 5.89, 48.28], [-5.43, 3.95, 48.82], [-0.68, 0.59, 46.97], [-6.49, 6.74, 46.95], [-5.51, 6.05, 45.24], [-5.5, 4.0, 45.26], [-4.55, 3.32, 43.57], [-6.48, 6.73, 43.56], [-5.52, 6.05, 41.87], [-5.51, 4.0, 41.87], [-4.55, 3.32, 40.17], [-6.48, 6.73, 40.17], [-5.52, 6.05, 38.47], [-5.51, 4.0, 38.47], [-0.69, 0.59, 36.78], [-6.48, 6.73, 36.78], [-5.52, 6.05, 35.08], [-5.51, 4.0, 35.08], [-4.55, 3.32, 33.38], [-6.48, 6.73, 33.38], [-5.52, 6.05, 31.68], [-5.51, 4.0, 31.68], [-4.51, 3.31, 29.99], [-6.5, 6.74, 29.99], [-5.52, 6.05, 28.33], [-5.48, 4.0, 28.31], [-0.84, 8.79, 26.49], [-6.38, 6.78, 26.56], [-1.42, 3.16, 48.28], [-1.57, 1.22, 48.82], [-4.55, 3.32, 46.97], [-2.62, 4.01, 46.95], [-1.65, 3.32, 45.24], [-1.64, 1.27, 45.26], [-0.69, 0.59, 43.57], [-2.61, 4.0, 43.56], [-1.65, 3.32, 41.87], [-1.65, 1.27, 41.87], [-0.69, 0.59, 40.17], [-2.61, 4.0, 40.17], [-1.65, 3.32, 38.47], [-1.65, 1.27, 38.47], [-4.55, 3.32, 36.78], [-2.61, 4.0, 36.78], [-1.65, 3.32, 35.08], [-1.65, 1.27, 35.08], [-0.69, 0.59, 33.38], [-2.61, 4.0, 33.38], [-1.65, 3.32, 31.68], [-1.65, 1.27, 31.68], [-0.71, 0.59, 30.0], [-2.58, 3.99, 29.99], [-1.63, 3.31, 28.26], [-1.69, 1.29, 28.27], [-0.44, 0.5, 26.94], [-2.72, 4.01, 26.65]], "relaxed_positions_A": [[-1.94, 7.79, 7.78], [-3.87, 6.69, 7.18], [-3.86, 5.47, 9.2], [-1.93, 9.56, 9.29], [-1.93, 8.18, 11.23], [-3.86, 6.81, 11.19], [-3.86, 5.46, 13.14], [-5.8, 4.1, 13.14], [-1.93, 8.2, 15.07], [-3.86, 6.83, 15.07], [-3.86, 5.46, 17.0], [-5.8, 4.1, 17.0], [-1.93, 8.2, 18.93], [-3.86, 6.83, 18.93], [-3.84, 5.51, 20.9], [-5.76, 4.14, 20.86], [-1.84, 8.28, 22.81], [-3.85, 7.03, 22.76], [-3.74, 5.79, 24.72], [-5.43, 4.1, 24.79], [-5.8, 7.79, 7.78], [-0.0, 1.22, 7.18], [-0.0, 0.0, 9.2], [1.93, 4.1, 9.29], [-5.79, 8.18, 11.23], [0.0, 1.34, 11.19], [0.0, 0.0, 13.14], [1.93, 4.1, 13.14], [1.93, 2.73, 15.07], [0.0, 1.37, 15.07], [0.0, 0.0, 17.0], [1.93, 4.1, 17.0], [1.93, 2.73, 18.93], [0.0, 1.37, 18.93], [-3.86, 10.9, 20.86], [1.92, 4.08, 20.87], [1.83, 2.74, 22.83], [0.03, 1.2, 22.89], [-3.73, 10.58, 24.77], [1.66, 4.19, 24.7], [-1.94, 2.33, 7.78], [-0.0, 6.69, 7.18], [-0.0, 5.47, 9.2], [-1.93, 4.1, 9.29], [-1.93, 2.72, 11.23], [0.0, 6.81, 11.19], [0.0, 5.46, 13.14], [-1.93, 4.1, 13.14], [-1.93, 2.73, 15.07], [0.0, 6.83, 15.07], [0.0, 5.46, 17.0], [-1.93, 4.1, 17.0], [-1.93, 2.73, 18.93], [0.0, 6.83, 18.93], [-0.01, 5.4, 20.8], [-1.94, 4.06, 20.9], [-1.9, 2.55, 22.76], [-0.03, 6.83, 22.64], [-0.17, 5.55, 24.55], [-1.99, 4.09, 24.51], [-3.39, 8.64, 48.33], [-3.54, 6.7, 48.87], [1.21, 3.34, 47.02], [-4.59, 9.5, 47.0], [-3.61, 8.8, 45.29], [-3.61, 6.75, 45.31], [-2.65, 6.07, 43.61], [-4.58, 9.48, 43.61], [-3.62, 8.8, 41.91], [-3.61, 6.75, 41.91], [-2.65, 6.07, 40.22], [-4.58, 9.48, 40.21], [-3.62, 8.8, 38.52], [-3.61, 6.75, 38.52], [1.21, 3.34, 36.82], [-4.58, 9.48, 36.82], [-3.62, 8.8, 35.12], [-3.61, 6.75, 35.12], [-2.65, 6.07, 33.43], [-4.58, 9.48, 33.43], [-3.62, 8.8, 31.73], [-3.61, 6.75, 31.73], [-2.65, 6.06, 30.05], [-4.59, 9.48, 30.08], [-3.52, 8.75, 28.53], [-3.62, 6.73, 28.37], [-2.8, 6.09, 26.64], [-4.38, 9.41, 26.87], [0.48, 5.91, 48.33], [0.33, 3.97, 48.87], [-2.65, 6.07, 47.02], [-0.73, 6.76, 47.0], [0.25, 6.07, 45.29], [0.26, 4.02, 45.31], [1.21, 3.34, 43.61], [-0.72, 6.75, 43.61], [0.24, 6.07, 41.91], [0.25, 4.02, 41.91], [1.21, 3.34, 40.22], [-0.72, 6.75, 40.21], [0.24, 6.07, 38.52], [0.25, 4.02, 38.52], [-2.65, 6.07, 36.82], [-0.72, 6.75, 36.82], [0.24, 6.07, 35.12], [0.25, 4.02, 35.12], [1.21, 3.34, 33.43], [-0.72, 6.75, 33.43], [0.24, 6.07, 31.73], [0.25, 4.02, 31.73], [1.2, 3.35, 29.99], [-0.72, 6.75, 30.03], [0.18, 6.09, 28.29], [0.27, 4.05, 28.22], [1.4, 3.41, 26.57], [-0.84, 6.74, 26.59], [-5.32, 5.91, 48.33], [-5.47, 3.97, 48.87], [-0.72, 0.61, 47.02], [-6.52, 6.76, 47.0], [-5.54, 6.07, 45.29], [-5.54, 4.02, 45.31], [-4.59, 3.34, 43.61], [-6.51, 6.75, 43.61], [-5.55, 6.07, 41.91], [-5.54, 4.02, 41.91], [-4.59, 3.34, 40.22], [-6.51, 6.75, 40.21], [-5.55, 6.07, 38.52], [-5.54, 4.02, 38.52], [-0.72, 0.61, 36.82], [-6.51, 6.75, 36.82], [-5.55, 6.07, 35.12], [-5.54, 4.02, 35.12], [-4.59, 3.34, 33.43], [-6.51, 6.75, 33.43], [-5.55, 6.07, 31.73], [-5.54, 4.02, 31.73], [-4.54, 3.34, 30.03], [-6.53, 6.76, 30.02], [-5.56, 6.05, 28.36], [-5.51, 4.01, 28.34], [-0.84, 8.79, 26.51], [-6.45, 6.81, 26.55], [-1.46, 3.18, 48.33], [-1.61, 1.24, 48.87], [-4.58, 3.34, 47.02], [-2.66, 4.03, 47.0], [-1.68, 3.34, 45.29], [-1.67, 1.29, 45.31], [-0.72, 0.61, 43.61], [-2.65, 4.02, 43.61], [-1.69, 3.34, 41.91], [-1.68, 1.29, 41.91], [-0.72, 0.61, 40.22], [-2.65, 4.02, 40.21], [-1.69, 3.34, 38.52], [-1.68, 1.29, 38.52], [-4.59, 3.34, 36.82], [-2.65, 4.02, 36.82], [-1.69, 3.34, 35.12], [-1.68, 1.29, 35.12], [-0.72, 0.61, 33.43], [-2.65, 4.02, 33.43], [-1.69, 3.34, 31.73], [-1.68, 1.29, 31.73], [-0.73, 0.6, 30.04], [-2.62, 4.02, 30.03], [-1.66, 3.34, 28.31], [-1.75, 1.32, 28.34], [-0.45, 0.5, 27.11], [-2.74, 4.03, 26.7]], "largest_force_eV_per_A": 0.036}, "run_times": ["structure search with the learned potential PET-MAD and D3 (172 atoms): 373 s on 16 vCPUs (AMD EPYC).", "r²SCAN+rVV10 potentials and edges of a bulk crystal in our DFT code, 2 runs (2 atoms): 4 to 12 s each on 16 vCPUs (AMD EPYC).", "HSE06 band edges of a bulk crystal in our DFT code, 2 runs (2 atoms): 4 to 8 s each on 16 vCPUs (AMD EPYC, Intel Xeon).", "r²SCAN+rVV10 relaxation of a slab in our DFT code, 3 runs (60 to 172 atoms): 35 to 557 s each on 16 vCPUs (AMD EPYC).", "r²SCAN+rVV10 single point of a slab in our DFT code, 3 runs (60 to 172 atoms): 28 to 171 s each on 16 vCPUs (Intel Xeon)."]}